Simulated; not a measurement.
{"material": "Pm-3m LaSn₃(110) on F-43m SiGe(110)", "family": "metals on semiconductors and insulators", "design": {"substrate": "SiGe", "film": "LaSn3", "fit": 1}, "method": "One abrupt interface between two stoichiometric slabs in vacuum, at 0 K, with the film strained to the substrate. Indices are on the axes of each space group's standard setting. Each crystal was relaxed beforehand in r²SCAN+rVV10 in VASP. The learned potential PET-MAD ranked its faces and endings, and with D3 chose the arrangement, and but for magnetic metals and some other magnets set the film's thinning and inner displacements and each slab's far face, which DFT holds as they are. r²SCAN+rVV10 in our DFT code (PAW, 480 eV, dipole correction) relaxed up to 6 Å on each side of the interface, and the same atoms of each slab alone, for up to three pairs of endings. The values are those of the pair with the highest work of separation less the cost of its two cuts, which is the potential's less what the bare slabs gain in DFT. Band edges are those of the unstrained bulk crystals in HSE06, plus any spin–orbit shift from r²SCAN in VASP, lined up by the atoms' potentials in each slab's middle, and followed to the interface along any field there.", "check_against_measurements": {"summary": "The barriers were compared with published measurements on 249 pairs, whatever face was measured and with a pair's two barriers related by its measured gap, and were 0.45 eV off for electrons and 0.53 for holes (root mean square), with the largest misses on wide gaps. Their differences between two substrates under one metal beat predicting none, though for electrons only narrowly without the gaps of over 5 eV, but those between two metals on one substrate didn't: they were 0.44 eV off against 0.38, though 70% of those measured at 0.2 eV or more had the right sign. The works were compared with those of 62 pairs, mostly from liquid drops on ceramics or glass and then raised by 28% (the median by which the solid metals' calculated surface energies exceed their liquids' measured surface tensions), and were 0.76 J/m² too high on average, most of all on nitrides, SiC and diamond, and their differences were worse than predicting none (1.04 against 0.54 J/m²). The dipole is unchecked. Where two metals' barriers were calculated to differ by 0.65 eV or more, the measured difference was typically a third of that, so a ranking of metals is the calculation's, and may not hold in real contacts. The 25 electron barriers that were calculated at 0.6 eV or less, with 1.5 eV or more for holes, were 0.5 eV too low on average. About a fifth of the library was added after this comparison: most of its magnets, ordered alloys and semimetals, every crystal of over 24 atoms, and those with Pr, Nd or a noble gas. Eleven electron barriers with those metals, seven of them Cr's, were then 0.77 eV off, or 0.43 without Cr on BN, which was 2.2 eV too low. Three more were stopped unfinished.", "properties": {"electron barrier": {"bar": "missed, with an error in a change of substrate of 0.63 eV, against a bar of 0.40 and 1.31 for predicting no change", "least_change_taken_as_resolved": "0.65 eV"}, "hole barrier": {"bar": "missed, with an error in a change of substrate of 0.80 eV, against a bar of 0.40 and 1.71 for predicting no change", "least_change_taken_as_resolved": "0.8 eV"}}, "failed": {"a barrier's change between two metals on one substrate": "an error of 0.44 eV, against a bar of 0.40 and 0.38 for predicting no change", "work of separation": "an error in a change of 1.04 J/m², against a bar of 0.45 and 0.54 for predicting no change"}}, "known_limit": "Against measurements of liquid metals on crystals with a gap, this method's works of separation did worse than predicting no change. They are those of ideal, clean faces, and can be many times the measured ones, above all on diamond, SiC and nitrides. Our DFT code often warns that a k-mesh, which is shifted off Γ, lacks the crystal's symmetry. For 107 bulk crystals with that warning, the HSE06 gaps were within 0.1 eV of VASP's. Its effect on the slabs is untested.", "warnings": ["Nothing tests how far the two crystals would react in time, or whether this interface could be grown. Other faces, endings or oxygen contents can give very different values."], "caution": "Some of these results are doubtful; see the notes after them.", "substrate": {"formula": "SiGe", "space_group": "F-43m", "lattice_lengths_A": [5.53, 5.53, 5.53], "face": "(110)", "cells_in_the_ending": 1, "outer_planes_before_relaxing": "SiGe, SiGe at 2.0 Å", "on_the_relaxed_bare_face": "each element's outermost atom lies at a depth of 0.0 Å for Ge and 0.8 Å for Si", "hse06_gap_eV": 1.01, "r2scan_rvv10_gap_without_spin_orbit_coupling_eV": 0.72, "spin_orbit_coupling_included": true, "bare_ionisation_energy_eV": 5.17, "bare_electron_affinity_eV": 4.16}, "film": {"formula": "LaSn3", "space_group": "Pm-3m", "lattice_lengths_A": [4.781, 4.781, 4.781], "face": "(110)", "cells_in_the_ending": 1, "outer_planes_before_relaxing": "Sn, LaSn at 1.7 Å (the cut goes through a plane of Sn₂, and leaves it partly filled, with Sn)", "on_the_relaxed_bare_face": "each element's outermost atom lies at a depth of 0.0 Å for Sn and 1.5 Å for La", "note": "The lattice lengths are the unstrained crystal's, and the bare levels the strained film's.", "bare_work_function_eV": 4.15}, "fit": "2 cells of LaSn₃(110) on 3 of SiGe(110), with [1-10] along [1-1-2], in 64.9 Å² and 110 atoms; the film is strained by +0.2% and +0.2% in the plane and +0.1% along its normal", "values": {"electron_barrier_eV": 0.82, "hole_barrier_eV": 0.18, "work_of_separation_J_per_m2": 1.6, "shortest_distance_across_A": 2.68, "interface_dipole_eV": -0.84}, "standard_errors": {"work_of_separation_J_per_m2": 0.05, "electron_barrier_eV": 0.04, "hole_barrier_eV": 0.04, "interface_dipole_eV": 0.45, "shortest_distance_across_A": 0.02}, "definitions": {"electron_barrier_eV": "The substrate's conduction edge less the Fermi level.", "hole_barrier_eV": "The Fermi level less the substrate's valence edge.", "work_of_separation_J_per_m2": "The energy to part the interface into two relaxed slabs, with the film still strained.", "shortest_distance_across_A": "The shortest distance between an atom of the substrate and one of the film.", "interface_dipole_eV": "How far joining raises the film's levels against the substrate's, from where a common vacuum level puts them.", "standard_errors": "Rough allowances for tied endings, a field in a slab, charge in r²SCAN's bands or a semimetal's gap on the k-mesh. They aren't statistical, and leave out the method's own error."}, "search": ["the learned potential PET-MAD, with D3's dispersion, relaxed 32 placings of 3 pairs of endings, and has a work of separation of 1.66 J/m² for this one", "SiGe ends, before relaxing and in one cell of its face, in SiGe, SiGe at 2.0 Å", "LaSn₃ ends, before relaxing and in one cell of its face, in Sn, LaSn at 1.7 Å (the cut goes through a plane of Sn₂, and leaves it partly filled, with Sn)", "the far face of SiGe, away from the interface, is capped with hydrogen, which the count of atoms includes"], "other_endings": ["in the same DFT with LaSn₃ ending in LaSn, Sn₂ at 1.7 Å, which ranks 0.07 J/m² behind: electron barrier 0.90 eV, hole barrier 0.11 eV, dipole −1.73 eV and work of separation 1.50 J/m², with a bare work function of 3.34 eV for LaSn₃ and Sn–Si nearest across (its joined cell's furthest atom, of Sn, moved 0.87 Å; less sure, for charge in r²SCAN's own bands and states deep in a bare slab's gap)", "in the same DFT with LaSn₃ ending in Sn₂, LaSn at 1.7 Å, which ranks 0.10 J/m² behind: electron barrier 0.91 eV, hole barrier 0.09 eV, dipole −0.86 eV and work of separation 1.47 J/m², with a bare work function of 4.22 eV for LaSn₃ and Sn–Si nearest across (its joined cell's furthest atom, of Sn, moved 1.42 Å; less sure, for charge in r²SCAN's own bands, states deep in a bare slab's gap and a rearranged joined cell)", "another pair of endings ties with the first, in this ranking or in the potential's alone, so its values could have come first"], "bonding": "shortest distance across 2.68 Å (Sn–Ge, the film's atom first); contacts within 1.17 times their covalent radii and 0.7 Å of both atoms' shortest: Sn–Ge 3.1 per nm² at 2.68–2.81 Å, Sn–Si 3.1 per nm² at 2.70–2.71 Å, La–Ge 3.1 per nm² at 3.14–3.25 Å, La–Si 3.1 per nm² at 3.34–3.64 Å", "structure": {"cell_A": [[3.911, 5.53, 0.0], [-7.821, 5.53, 0.0], [0.0, 0.0, 50.4]], "symbols": "Ge Si Ge Si Ge Si Ge Si Ge Si Ge Si Ge Si Ge Si Ge Si Ge Si Ge Si Ge Si H H Ge Si Ge Si Ge Si Ge Si Ge Si Ge Si Ge Si Ge Si Ge Si Ge Si Ge Si Ge Si H H Ge Si Ge Si Ge Si Ge Si Ge Si Ge Si Ge Si Ge Si Ge Si Ge Si Ge Si Ge Si H H Sn La Sn Sn Sn La Sn Sn Sn La Sn Sn Sn La Sn Sn Sn La Sn Sn Sn La Sn Sn Sn La Sn Sn Sn La Sn Sn", "substrate_atoms": 78, "positions_from_the_learned_potential_A": [[-1.95, 8.28, 7.88], [0.01, 6.93, 7.87], [-3.9, 5.53, 9.8], [-5.86, 4.15, 9.8], [-1.95, 8.3, 11.76], [-3.91, 6.91, 11.76], [-3.91, 5.53, 13.71], [-1.96, 9.68, 13.71], [-1.96, 8.3, 15.67], [-3.91, 6.91, 15.67], [-3.91, 11.06, 17.62], [-1.96, 9.68, 17.62], [-1.96, 8.3, 19.58], [-3.91, 6.91, 19.58], [-3.91, 5.53, 21.53], [-1.96, 9.68, 21.53], [-1.96, 8.3, 23.49], [-3.91, 6.91, 23.49], [-3.91, 5.5, 25.41], [-1.97, 9.66, 25.48], [-1.97, 8.29, 27.47], [-3.9, 6.89, 27.34], [-3.93, 5.53, 29.29], [-5.96, 4.24, 29.4], [-1.95, 9.17, 6.63], [0.01, 6.05, 6.66], [-5.86, 8.28, 7.88], [-3.9, 6.93, 7.87], [-7.81, 5.53, 9.8], [1.96, 4.15, 9.8], [-5.86, 8.3, 11.76], [0.0, 1.38, 11.76], [0.0, 0.0, 13.71], [1.96, 4.15, 13.71], [1.96, 2.77, 15.67], [0.0, 1.38, 15.67], [-0.0, 5.53, 17.62], [1.96, 4.15, 17.62], [-5.87, 8.3, 19.58], [-0.0, 1.38, 19.58], [0.0, 0.0, 21.53], [1.96, 4.15, 21.53], [-5.87, 8.3, 23.49], [-0.0, 1.38, 23.49], [0.01, 0.02, 25.46], [1.96, 4.17, 25.41], [-5.85, 8.29, 27.32], [-0.0, 1.39, 27.44], [-0.0, 0.24, 29.54], [2.12, 4.14, 29.28], [1.96, 3.64, 6.63], [-3.9, 6.05, 6.66], [-1.95, 2.75, 7.88], [0.01, 1.4, 7.87], [0.01, 5.53, 9.8], [-1.95, 4.15, 9.8], [-1.95, 2.77, 11.76], [0.0, 6.91, 11.76], [-0.0, 5.53, 13.71], [-1.96, 4.15, 13.71], [-1.96, 2.77, 15.67], [-0.0, 6.91, 15.67], [-3.91, 5.53, 17.62], [-1.96, 4.15, 17.62], [-1.96, 2.77, 19.58], [0.0, 6.91, 19.58], [-0.0, 5.53, 21.53], [-1.96, 4.15, 21.53], [-1.96, 2.77, 23.49], [0.0, 6.91, 23.49], [-0.02, 5.52, 25.43], [-1.96, 4.12, 25.48], [-1.98, 2.76, 27.48], [-0.01, 6.87, 27.42], [-0.01, 5.35, 29.29], [-2.01, 3.97, 29.61], [-1.95, 3.64, 6.63], [0.01, 0.52, 6.66], [-2.82, 2.39, 43.77], [2.0, 5.04, 42.24], [0.06, 2.32, 42.74], [-0.9, 5.09, 40.56], [-2.74, 2.47, 40.8], [0.03, 2.25, 38.95], [2.0, 5.04, 39.0], [-2.88, 2.28, 37.35], [-0.93, 5.04, 37.35], [2.04, 5.01, 35.8], [0.01, 2.33, 35.56], [-0.7, 5.2, 33.83], [-2.85, 2.3, 34.22], [-0.25, 2.31, 32.07], [2.01, 4.97, 32.46], [0.37, 7.18, 31.19], [-6.73, 5.16, 43.77], [-1.91, 7.8, 42.24], [-3.85, 5.08, 42.74], [-4.81, 7.85, 40.56], [-6.65, 5.24, 40.8], [-3.88, 5.02, 38.95], [-1.91, 7.8, 39.0], [-6.79, 5.04, 37.35], [-4.84, 7.81, 37.35], [-2.0, 7.75, 35.65], [-3.94, 4.99, 35.67], [-5.03, 7.71, 34.04], [-6.82, 5.07, 33.9], [-3.65, 5.04, 32.37], [-2.26, 8.45, 31.7], [-4.99, 7.67, 30.89]], "relaxed_positions_A": [[-1.95, 8.28, 7.88], [0.01, 6.93, 7.87], [-3.9, 5.53, 9.8], [-5.86, 4.15, 9.8], [-1.95, 8.3, 11.76], [-3.91, 6.91, 11.76], [-3.91, 5.53, 13.71], [-1.96, 9.68, 13.71], [-1.96, 8.3, 15.67], [-3.91, 6.91, 15.67], [-3.91, 11.06, 17.62], [-1.96, 9.68, 17.62], [-1.96, 8.3, 19.58], [-3.91, 6.91, 19.58], [-3.91, 5.53, 21.53], [-1.96, 9.68, 21.53], [-1.96, 8.3, 23.49], [-3.91, 6.91, 23.49], [-3.92, 5.5, 25.41], [-1.97, 9.66, 25.48], [-1.97, 8.28, 27.47], [-3.93, 6.9, 27.32], [-3.97, 5.5, 29.25], [-6.0, 4.22, 29.41], [-1.95, 9.17, 6.63], [0.01, 6.05, 6.66], [-5.86, 8.28, 7.88], [-3.9, 6.93, 7.87], [-7.81, 5.53, 9.8], [1.96, 4.15, 9.8], [-5.86, 8.3, 11.76], [0.0, 1.38, 11.76], [0.0, 0.0, 13.71], [1.96, 4.15, 13.71], [1.96, 2.77, 15.67], [0.0, 1.38, 15.67], [0.0, 5.53, 17.62], [1.96, 4.15, 17.62], [-5.87, 8.3, 19.58], [0.0, 1.38, 19.58], [0.0, 0.0, 21.53], [1.96, 4.15, 21.53], [-5.87, 8.3, 23.49], [0.0, 1.38, 23.49], [-0.0, 0.03, 25.47], [1.95, 4.18, 25.41], [-5.87, 8.3, 27.33], [-0.02, 1.4, 27.45], [-0.0, 0.27, 29.57], [2.12, 4.17, 29.27], [1.96, 3.64, 6.63], [-3.9, 6.05, 6.66], [-1.95, 2.75, 7.88], [0.01, 1.4, 7.87], [0.01, 5.53, 9.8], [-1.95, 4.15, 9.8], [-1.95, 2.77, 11.76], [0.0, 6.91, 11.76], [0.0, 5.53, 13.71], [-1.96, 4.15, 13.71], [-1.96, 2.77, 15.67], [0.0, 6.91, 15.67], [-3.91, 5.53, 17.62], [-1.96, 4.15, 17.62], [-1.96, 2.77, 19.58], [0.0, 6.91, 19.58], [0.0, 5.53, 21.53], [-1.96, 4.15, 21.53], [-1.96, 2.77, 23.49], [0.0, 6.91, 23.49], [-0.02, 5.53, 25.43], [-1.97, 4.13, 25.47], [-1.98, 2.79, 27.47], [-0.01, 6.88, 27.4], [0.01, 5.39, 29.31], [-2.0, 4.03, 29.59], [-1.95, 3.64, 6.63], [0.01, 0.52, 6.66], [-2.77, 2.4, 43.8], [2.05, 5.05, 42.27], [0.1, 2.32, 42.77], [-0.85, 5.09, 40.59], [-2.7, 2.48, 40.83], [0.07, 2.26, 38.98], [2.04, 5.05, 39.03], [-2.84, 2.28, 37.38], [-0.89, 5.05, 37.38], [2.07, 5.02, 35.8], [0.08, 2.31, 35.62], [-0.74, 5.12, 33.88], [-2.77, 2.31, 34.21], [-0.13, 2.24, 32.15], [1.96, 5.01, 32.44], [0.45, 7.3, 31.14], [-6.68, 5.16, 43.8], [-1.86, 7.81, 42.27], [-3.81, 5.09, 42.77], [-4.76, 7.86, 40.59], [-6.61, 5.25, 40.83], [-3.84, 5.02, 38.98], [-1.87, 7.81, 39.03], [-6.75, 5.05, 37.38], [-4.8, 7.81, 37.38], [-1.94, 7.74, 35.67], [-3.95, 5.02, 35.66], [-4.95, 7.74, 33.99], [-6.78, 5.03, 33.94], [-3.67, 4.97, 32.33], [-2.26, 8.35, 31.72], [-4.96, 7.61, 30.81]], "largest_force_eV_per_A": 0.036}, "notes_on_the_results": {"warnings": ["Alone, the slab of SiGe has states deep in its gap, as a face that isn't fully reconstructed does. Its bare levels, the dipole and the work may therefore be far from a real surface's, and so may the line-up where the crystals hardly bond.", "The joined cell has rearranged, moving an atom of Sn in LaSn₃ by 2.7 Å, and another search could end elsewhere."]}, "run_times": ["structure search with the learned potential PET-MAD and D3 (110 atoms): 332 s on 16 vCPUs (AMD EPYC).", "r²SCAN+rVV10 potentials and edges of a bulk crystal in our DFT code (2 atoms): 3 s on 16 vCPUs (AMD EPYC).", "HSE06 band edges of a bulk crystal in our DFT code (2 atoms): 4 s on 16 vCPUs (AMD EPYC).", "r²SCAN+rVV10 relaxation of a slab in our DFT code, 7 runs (32 to 110 atoms): 31 to 289 s each on 16 vCPUs (AMD EPYC, Intel Xeon).", "r²SCAN+rVV10 single point of a slab in our DFT code, 3 runs (110 atoms): 153 to 207 s each on 60 vCPUs (Intel Xeon).", "r²SCAN+rVV10 single point of a slab in our DFT code, 4 runs (32 to 78 atoms): 30 to 268 s each on 16 vCPUs (AMD EPYC, Intel Xeon)."]}